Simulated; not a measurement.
{"title": "Ordered monolayers of R–PO(OH)₂ (R = ethyl) on bare Al(111)", "method": "Plane-wave PAW DFT in VASP 6.6.1, at 0 K with no vibrations. rev-vdW-DF2 relaxed the structures, and r²SCAN+rVV10, optB88-vdW and BEEF-vdW are single points on those. The three vdW-DFs use VASP's recommended PAW datasets at 500 eV, and r²SCAN+rVV10 harder ones at 600 eV. The single points have real-space projectors, a dipole correction and on a metal a finer mesh of k-points than the relaxations. Smearing is Gaussian, of 0.15 eV on a metal and otherwise 0.03, and energies are extrapolated to none. At each density, rigid molecules with extended chains were packed from random starts, the learned potential PET-MAD-S with D3 relaxed and varied the best of those, and DFT relaxed the lowest few. The free molecule is the lowest of up to four conformers, with its chain extended. A second search on the potential began from the lowest arrangements of the heads and their protons that it had found with ethyl tails.", "known_errors": "This kind of calculation missed our marks against measured monolayers, each of which was compared at its measured density, or else at the one with the lowest energy per molecule. For 33 layers the change of work function was off by 0.5 to 0.6 eV (69 to 87%, by the functional), mostly too negative, which is about as poor as guessing one value. Only 8 of those were measured from a clean face, and there rev-vdW-DF2 was off by 0.4 eV (56%). The tilts of 22 were off by 23° (109%), mostly too large. The thicknesses of 13 were off by 18%, and the densities of 18 by 19%, both mostly too small. The energies are unchecked. A second, harder search of 55 random layers found a packing over 0.1 eV lower for 3 of them, by up to 0.3 eV (16%). It moved their changes of work function, which depend strongly on the packing, by about 0.14 eV (12%) on average, and by up to 1.6 eV. Finer k-points moved 16 layers' energies by at most 0.02 eV (0.3% on average). The layer is a perfect crystal with at most three molecules in its cell, on a flat face. So small a cell can space the heads unevenly, which overstates a layer's crowding. A real layer has disordered chains, domains and pinholes, and may rebuild the face, as thiolates do on Cu, Ag and Au by binding adatoms. The search started from the stated form of the head, with acidic protons free to move, so another form may be lower. No barrier to forming the layer, or to its falling apart, was calculated. The energies leave out the entropy that a gas loses on binding, and any solvent, so they don't by themselves say which density forms. ", "face": {"name": "bare Al(111)", "made": "The slab was cut from the bulk crystal, with 4 atomic layers. The lowest 2 are held at the bulk's places. It keeps the lattice constants of r²SCAN+rVV10, and was relaxed again in each layer's own cell.", "known_error": "This slab is thin: in single points with six more planes, three layers bound 0.05 to 0.14 eV (3 to 4%) more weakly, and their changes of work function were up to 0.1 eV (8%) more negative."}, "molecule": {"formula": "C₂H₇O₃P", "smiles": "OP(=O)(O)CC", "R": "ethyl"}, "equation": "R–PO(OH)₂ → RPO₃H* + ½ H₂", "notation": "* marks what is on the face, and a negative energy is downhill from the clean face and the gas. A tilt is from the face's normal, and the thickness runs from the clean face's highest atom to each molecule's highest, both other than H, and is averaged over the cell's molecules. The change of work function is that of the vacuum level over the face, against that under the slab.", "layers": [{"molecules_per_nm²": 4.84, "area_per_molecule_Å²": 20.7, "molecules_in_the_cell": 1, "k_points": "10×10", "energy_of_the_equation_per_molecule_eV": {"rev-vdW-DF2": -2.52, "r²SCAN+rVV10": -2.57, "optB88-vdW": -2.75, "BEEF-vdW": -2.15}, "energy_per_area_in_rev-vdW-DF2_eV_per_nm²": -12.2, "change_of_work_function_eV": {"rev-vdW-DF2": -2.14, "r²SCAN+rVV10": -2.27, "optB88-vdW": -2.09, "BEEF-vdW": -2.06}, "work_function_of_the_clean_slab_eV": {"rev-vdW-DF2": 4.29, "r²SCAN+rVV10": 4.2, "optB88-vdW": 4.26, "BEEF-vdW": 4.32}, "thickness_Å": 5.3, "each_molecule's_bonds_to_the_face_Å": ["O–Al 1.93, O–Al 1.99"], "packings_relaxed_with_the_potential": 200, "DFT's_other_packings_above_it_eV_per_molecule": [0.0, 0.01]}, {"molecules_per_nm²": 4.15, "area_per_molecule_Å²": 24.1, "molecules_in_the_cell": 2, "k_points": "4×9", "energy_of_the_equation_per_molecule_eV": {"rev-vdW-DF2": -2.62, "r²SCAN+rVV10": -2.63, "optB88-vdW": -2.86, "BEEF-vdW": -2.3}, "energy_per_area_in_rev-vdW-DF2_eV_per_nm²": -10.9, "change_of_work_function_eV": {"rev-vdW-DF2": -1.85, "r²SCAN+rVV10": -1.97, "optB88-vdW": -1.82, "BEEF-vdW": -1.77}, "work_function_of_the_clean_slab_eV": {"rev-vdW-DF2": 4.23, "r²SCAN+rVV10": 4.15, "optB88-vdW": 4.21, "BEEF-vdW": 4.27}, "thickness_Å": 4.9, "each_molecule's_bonds_to_the_face_Å": ["O–Al 1.91, O–Al 1.98", "O–Al 1.92, O–Al 1.97"], "packings_relaxed_with_the_potential": 239, "DFT's_other_packings_above_it_eV_per_molecule": [0.0, 0.12, 0.14]}, {"molecules_per_nm²": 3.63, "area_per_molecule_Å²": 27.6, "molecules_in_the_cell": 1, "k_points": "7×8", "energy_of_the_equation_per_molecule_eV": {"rev-vdW-DF2": -2.65, "r²SCAN+rVV10": -2.66, "optB88-vdW": -2.88, "BEEF-vdW": -2.36}, "energy_per_area_in_rev-vdW-DF2_eV_per_nm²": -9.6, "change_of_work_function_eV": {"rev-vdW-DF2": -1.66, "r²SCAN+rVV10": -1.77, "optB88-vdW": -1.63, "BEEF-vdW": -1.58}, "work_function_of_the_clean_slab_eV": {"rev-vdW-DF2": 4.25, "r²SCAN+rVV10": 4.17, "optB88-vdW": 4.23, "BEEF-vdW": 4.29}, "thickness_Å": 4.4, "each_molecule's_bonds_to_the_face_Å": ["O–Al 1.90, O–Al 1.97"], "packings_relaxed_with_the_potential": 191, "DFT's_other_packings_above_it_eV_per_molecule": [0.07, 0.08]}], "between_the_densities": {"molecules_per_nm²_with_the_lowest_energy_per_molecule": {"rev-vdW-DF2": 3.63, "r²SCAN+rVV10": 3.63, "optB88-vdW": 3.63, "BEEF-vdW": 3.63}, "one_density_is_within_0.05_eV_of_the_lowest_in_every_method": true, "energy_of_each_added_molecule_eV": {"from 3.63 to 4.15 per nm²": {"rev-vdW-DF2": -2.4, "r²SCAN+rVV10": -2.4, "optB88-vdW": -2.7, "BEEF-vdW": -1.9}, "from 4.15 to 4.84 per nm²": {"rev-vdW-DF2": -1.9, "r²SCAN+rVV10": -2.2, "optB88-vdW": -2.1, "BEEF-vdW": -1.3}}, "note": "An added molecule's energy is a small difference between two layers, which magnifies their errors several times."}, "structure_of_one_layer": {"molecules_per_nm²": 4.84, "cell_Å": [[-4.23, -2.442, 0.0], [0.0, -4.885, 0.0], [0.0, 0.0, 30.0]], "atoms_Å": ["Al -2.82 -3.26 1.00 held", "Al -1.41 -4.07 3.30 held", "Al 0.04 0.02 5.75", "Al -2.84 -3.29 8.29", "Al -1.41 -0.81 1.00 held", "Al 0.00 -1.63 3.30 held", "Al -2.86 -4.87 5.71", "Al -1.44 -0.84 7.90", "Al 0.00 -3.26 1.00 held", "Al -2.82 -1.63 3.30 held", "Al -1.42 -2.49 5.70", "Al -0.03 -3.25 8.28", "O -4.10 -0.92 10.20", "P -3.97 -2.25 10.95", "O -3.01 -3.24 10.27", "O -5.45 -2.87 11.08", "C -3.45 -1.99 12.65", "C -4.40 -1.07 13.41", "H -6.16 -2.22 10.81", "H -2.43 -1.58 12.60", "H -3.39 -2.99 13.12", "H -4.55 -0.12 12.87", "H -4.00 -0.83 14.41", "H -5.39 -1.54 13.54"]}, "run_times": ["rev-vdW-DF2 relaxation of a molecule in VASP, with the learned potential PET-MAD-S choosing the steps, 4 runs (13 atoms): 267 to 463 s each on 32 vCPUs (AMD EPYC, Intel Xeon).", "single points of a molecule in VASP, in rev-vdW-DF2, optB88-vdW, BEEF-vdW (13 atoms): 203 s on 32 vCPUs (Intel Xeon).", "single points of a molecule in VASP, in r²SCAN+rVV10 (13 atoms): 279 s on 32 vCPUs (AMD EPYC).", "rev-vdW-DF2 relaxation of a molecule in VASP, with the learned potential PET-MAD-S choosing the steps (2 atoms): 160 s on 8 vCPUs (AMD EPYC).", "single points of a molecule in VASP, in rev-vdW-DF2, optB88-vdW, BEEF-vdW (2 atoms): 206 s on 8 vCPUs (AMD EPYC).", "single points of a molecule in VASP, in r²SCAN+rVV10 (2 atoms): 183 s on 8 vCPUs (AMD EPYC).", "search over packings with the learned potential PET-MAD-S and D3, 10 runs (24 to 28 atoms): 143 to 394 s each on 16 vCPUs (AMD EPYC).", "rev-vdW-DF2 relaxation in VASP, with the learned potential PET-MAD-S choosing the steps, 14 runs (12 to 28 atoms): 300 to 848 s each on 16 vCPUs (AMD EPYC, Intel Xeon).", "single points in VASP, in rev-vdW-DF2, optB88-vdW, BEEF-vdW, 8 runs (12 to 28 atoms): 315 to 906 s each on 16 vCPUs (AMD EPYC, Intel Xeon).", "single points in VASP, in r²SCAN+rVV10, 6 runs (12 to 52 atoms): 416 to 1,108 s each on 32 vCPUs (AMD EPYC, Intel Xeon).", "single points in VASP, in rev-vdW-DF2, with spin, 2 runs (24 to 28 atoms): 277 to 342 s each on 16 vCPUs (AMD EPYC).", "search over packings with the learned potential PET-MAD-S and D3, 5 runs (52 atoms): 304 to 409 s each on 32 vCPUs (AMD EPYC, Intel Xeon).", "rev-vdW-DF2 relaxation in VASP, with the learned potential PET-MAD-S choosing the steps, 5 runs (52 atoms): 626 to 1,934 s each on 32 vCPUs (AMD EPYC).", "single points in VASP, in rev-vdW-DF2, optB88-vdW, BEEF-vdW, 2 runs (52 atoms): 1,267 to 1,562 s each on 32 vCPUs (AMD EPYC, Intel Xeon).", "single points in VASP, in rev-vdW-DF2, with spin (52 atoms): 536 s on 32 vCPUs (AMD EPYC)."]}